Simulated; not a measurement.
{"formula": "GaSnO(BO3)", "space_group": "Pnma", "property": "elastic stiffness", "method": {"name": "r²SCAN, from the stresses under strains of about 1% with the atoms relaxed, at 0 K", "program": "dft", "known_error": "In our tests of r²SCAN on semiconductors and insulators without moments, the bulk modulus was typically 6% from the measured one (167 crystals), and the shear modulus 4%, mostly too high (57)."}, "notes": ["The constants are the independent ones, in Voigt's notation, with x along a and y in the plane of a and b.", "The first three moduli are a polycrystal's, as Hill's means of Reuss's and Voigt's bounds, and they give the sound speeds and the Debye temperature. The hydrostatic bulk modulus is a single crystal's, in the limit of zero pressure. The minimum conductivity is Cahill's estimate of what vibrations alone would carry in the same solid fully disordered, at high temperature, and isn't the crystal's.", "An elastically stable crystal can still have unstable vibrations.", "The values leave out spin–orbit coupling.", "The remaining notes are on the crystal's structure and ground state.", "The gap in r²SCAN is typically 20 to 30% too narrow, by our tests."], "values": {"bulk_modulus_GPa": 88.9, "shear_modulus_GPa": 54.3, "young_modulus_GPa": 135, "poisson_ratio": 0.25, "elastically_stable": true, "elastic_constants_GPa": {"C11": 97.7, "C12": 54.6, "C13": 63.9, "C22": 250, "C23": 77.2, "C33": 119, "C44": 72.4, "C55": 75.8, "C66": 66.4}, "density_g_per_cm3": 5.17, "hydrostatic_bulk_modulus_GPa": 82.5, "bulk_modulus_bounds_GPa": [82.5, 95.3], "shear_modulus_bounds_GPa": [47.6, 61.0], "universal_anisotropy_index": 1.6, "bulk_over_shear_modulus": 1.64, "young_moduli_along_x_y_z_GPa": [62.5, 197, 69.2], "linear_compressibilities_along_x_y_z_per_TPa": [7.03, 1.29, 3.8], "longitudinal_sound_speed_km_per_s": 5.59, "transverse_sound_speed_km_per_s": 3.24, "mean_sound_speed_km_per_s": 3.6, "debye_temperature_K": 467, "minimum_lattice_thermal_conductivity_W_per_m_K": 1.3}, "structure": {"cell": {"a": 7.317, "b": 5.842, "c": 7.918}, "sites": [["Ga", "4a", 0, 0, 0], ["Sn", "4c", 0.0953, 0.25, 0.3589], ["B", "4c", 0.278, 0.25, 0.7699], ["O", "4c", 0.1655, 0.25, 0.908], ["O", "4c", 0.4018, 0.25, 0.3738], ["O", "8d", 0.1637, 0.5456, 0.2001]], "relaxed_in": "r²SCAN", "starting_structure": "a guess, made by putting other elements into another crystal's structure, and relaxing or resizing it with learned potentials"}, "ground_state": {"method": "r²SCAN", "program": "dft", "energy_above_hull_meV_per_atom": 0, "magnetic_order": "none"}, "run_times": {"this_property": ["r²SCAN relaxation in a fixed cell for the elastic constants, 7 runs (28 atoms, 54 k-points): from 9 s (1 step) to 22 s (5 steps) on 16 vCPUs, summing to 2.1 min."]}}